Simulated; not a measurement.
{"property": "cleavage with guests", "host": "Ru", "host_structure": "hcp", "plane": "(0 0 0 1)", "guest": "Si on Ru sites", "coverage": "3.95 per nm², which is 1 in 4 of the plane's own cells", "series": ["The cleavage of hcp Ru on (0 0 0 1), with guests on Ru sites, 1 in 4 cells", "The cleavage of hcp Ru on (0 0 0 1), with Si on Ru sites"], "definition": "The guests lie in an ordered sheet at the cut. The work of separation is the energy to part the crystal at a cut, per unit area, and so is the sum of the two new faces' energies. The rigid one moves the two sides apart with no atom relaxed, and the traction is its slope with the opening. The relaxed work's change for each guest is the guest's energy on the new face less that in the crystal, which is the segregation energy in Rice and Wang's theory of embrittlement. A negative one weakens the crystal. The number of guests is fixed, as in a fast fracture, and every cell is neutral. The relaxed work takes them from their lowest form in the crystal to their lowest on a face, and the rigid one parts the crystal as it has relaxed around them. The rigid values are those of one cut. The cut one layer further along, or one that leaves the guests on the other half, can be weaker. Other defects of the same atoms in the crystal, such as an interstitial guest beside a vacancy, weren't searched, and may be lower. The z axis is the plane's normal, so a slab's upper face is (0 0 0 1).", "method": "r²SCAN in VASP 6.6.1 (a patched build), on 32 sites that are 17.0 Å thick, in a cell of 5.41 × 5.41 Å at 60°, with about 12.5 Å of vacuum once they're apart. The learned potential PET-MAD ranked the plane's cuts, of which r²SCAN's lowest was taken, and searched the clean faces for a reconstruction in this cell. It then relaxed the guest from the faces' outermost Ru sites, and from each sort of Ru site in the crystal, in 23 relaxations. r²SCAN relaxed the lowest forms, and every value and structure here is DFT's. In the crystal the plane's lattice and the cell's lean were held, and its height relaxed on the coarser mesh, so the traction at no opening isn't quite zero. The guest was given no moment of its own in its relaxations. In the guest's relaxations, the host's own atoms were given moments only on a face whose clean form has some. Proposed forms in which a layer peels off, or a whole dense plane of a clean face slides onto other sites, were left out, since in a metastable crystal they begin another phase. The slab's middle, with 8 of its atoms, was held as in the crystal. The rest was relaxed on 25 k-points, and the energy is on 75 k-points, with Methfessel–Paxton smearing of 0.16 eV and, where its faces differ, a dipole correction. A relaxation had that only if the slab has a gap and its two vacuum levels differ by over 1 eV. The closed cell has the same points in the plane, and its cut was opened by lengthening its third vector, with fewer points along that as it opens, which can move the curve's tail by up to 3% of the work. All values are from plane waves to 600 eV and the PAW datasets Ru_sv_GW and Si. Stresses were corrected for the basis's Pulay stress. Moments, parallel on each face, were tried on any d elements among the atoms that lose bonds. A magnetic state is given if it's over 4 meV lower, so where moments are just setting in, a traction can be too high by a few per cent of the peak. PBEsol, RPBE and r²SCAN+rVV10 repeated the key energies, and the traction at r²SCAN's peak, as single points on its structures, strained to their own lattices, but for r²SCAN+rVV10, which is on r²SCAN's. The other functionals had the starting moments of r²SCAN's magnetic states, and tried no others. Bader's charges are from critic2. Neighbours are listed out to 3.22 Å, or to 1.22 times the nearest one's distance if that is more, and gaps are those on the k-mesh. There is no spin–orbit coupling, zero-point motion or temperature.", "known_errors": "On the cases calculated so far, the main method missed its check against published measurements, most of them taken from abstracts or at second hand: against solutes' measured enthalpies of segregation to elements' surfaces, the sign was right in 63 of 69. The size was off by 85% (0.33 eV) at the median of 30, and typically 1.7 times the measured one, and the order was right in 87% of the pairs whose measurements differ by over 30%. In a few tests, a finer k-mesh, a thicker slab or single points in a second code, our DFT code, moved a guest's change in the relaxed work by about 0.01 eV, or under 1% of its cell's work. A harder search of 9 random cases moved none by over 0.01 eV. Those forms are included, but a face, or a guest on a site, may have a lower one too. The changes in the rigid work and the traction depend far more on the guest's form, and on how it lies to the cut: with N in AlN, two equally low forms give the first as 0.0 and −1.0 eV. ", "doubts": ["Some of these results are doubtful; see the notes after them."], "change_in_the_relaxed_work_eV_per_guest": {"r2SCAN": -1.0, "PBEsol": -1.03, "RPBE": -0.91, "r2SCAN+rVV10": -1.04}, "agreement_on_that_change": "The methods agree on the sign. They span 0.13 eV, or 13% of their mean size.", "change_in_the_relaxed_work_percent": {"r2SCAN": -11.1, "PBEsol": -10.7, "RPBE": -11.6, "r2SCAN+rVV10": -10.1}, "change_in_the_rigid_work_eV_per_guest": {"r2SCAN": -1.15, "PBEsol": -1.1, "RPBE": -0.98, "r2SCAN+rVV10": -1.22}, "change_in_the_peak_traction_percent": {"r2SCAN": -7.9, "PBEsol": -8.9, "RPBE": -8.4, "r2SCAN+rVV10": -7.9}, "agreement_on_the_traction's_change": "The methods agree on the sign. They span 1 percentage points, or 12% of their mean size.", "relaxed_work_of_separation_J_per_m2": {"with_guests": {"r2SCAN": 5.1, "PBEsol": 5.47, "RPBE": 4.3, "r2SCAN+rVV10": 5.87}, "clean": {"r2SCAN": 5.74, "PBEsol": 6.12, "RPBE": 4.87, "r2SCAN+rVV10": 6.53}}, "peak_traction_GPa": {"with_guests": {"r2SCAN": 36.5, "PBEsol": 38.4, "RPBE": 32.0, "r2SCAN+rVV10": 38.7}, "clean": {"r2SCAN": 39.6, "PBEsol": 42.1, "RPBE": 34.9, "r2SCAN+rVV10": 42.0}}, "cut": {"bonds_broken_in_the_cell": "12 Ru–Ru of 2.64 Å", "outermost_atoms": "4 Ru on both faces", "gap_between_its_atomic_planes_ang": 2.13}, "perfect_crystal_r2SCAN": {"space_group": "P6_3/mmc (194)", "conventional_cell_to_which_the_indices_refer": {"a_ang": 2.704, "c_ang": 4.26, "gamma": 120.0}, "atoms": [{"element": "Ru", "neighbours_ang": "6 Ru at 2.641, 6 Ru at 2.704", "bader_charge_e": 0.0}]}, "guest_in_the_crystal_r2SCAN": {"distance_from_the_cut's_middle_ang": 1.06, "neighbours_ang": "6 Ru at 2.632, 6 Ru at 2.704", "bader_charge_e": 0.44, "expansion_along_the_normal_on_the_coarser_mesh_ang": -0.07, "that_on_the_finer_mesh_estimated_from_its_remaining_stress_ang": -0.01, "starts_on_the_coarser_mesh": [{"start": "one of the search's", "ended": "as the one given"}], "structure": {"cell_ang": [[5.408, 0.0, 0.0], [2.704, 4.684, 0.0], [0.0, 0.0, 16.973]], "atoms_ang": ["Ru -1.352 -0.772 1.065", "Ru -1.352 0.781 3.168", "Ru -1.352 -0.778 5.305", "Ru -1.352 0.781 7.426", "Ru -1.352 -0.778 9.546", "Ru -1.352 0.781 11.683", "Ru -1.352 -0.772 13.787", "Ru -0.007 1.557 1.065", "Ru -0.006 3.126 3.187", "Ru -0.002 1.560 5.305", "Ru -0.002 3.124 7.426", "Ru -0.002 1.560 9.546", "Ru -0.006 3.126 11.665", "Ru -0.007 1.557 13.787", "Ru -0.026 3.138 15.913", "Ru 1.352 -0.781 1.060", "Ru 1.352 0.773 3.187", "Ru 1.352 -0.781 5.292", "Ru 1.352 0.778 7.426", "Ru 1.352 -0.781 9.560", "Ru 1.352 0.773 11.665", "Ru 1.352 -0.781 13.792", "Ru 1.352 0.750 15.913", "Ru 2.711 1.557 1.065", "Ru 2.711 3.126 3.187", "Ru 2.706 1.560 5.305", "Ru 2.707 3.124 7.426", "Ru 2.706 1.560 9.546", "Ru 2.711 3.126 11.665", "Ru 2.711 1.557 13.787", "Ru 2.731 3.138 15.913", "Si -1.352 0.781 15.913"]}}, "guest_on_a_face_r2SCAN": {"face": "upper", "height_over_the_host's_outermost_atom_ang": 0.02, "neighbours_ang": "3 Ru at 2.593, 6 Ru at 2.704", "bader_charge_e": 0.22, "work_function_eV": {"upper_face": 4.76, "lower_face": 4.99}, "starts_on_the_coarser_mesh": [{"start": "one of the search's", "ended": "as the one given"}, {"start": "one of the search's", "energy_eV": 0.0}], "structure": {"cell_ang": [[5.408, 0.0, 0.0], [2.704, 4.684, 0.0], [0.0, 0.0, 27.4]], "atoms_ang": ["Ru -1.351 -0.787 6.335", "Ru -1.351 0.781 8.386", "Ru -1.351 -0.782 10.514", "Ru -1.351 0.781 12.641", "Ru -1.351 -0.781 14.771", "Ru -1.351 0.781 16.890", "Ru -1.351 -0.768 19.014", "Ru 0.007 1.564 6.335", "Ru 0.001 3.122 8.375", "Ru 0.002 1.562 10.514", "Ru 0.001 3.123 12.641", "Ru 0.001 1.561 14.771", "Ru -0.007 3.127 16.882", "Ru -0.010 1.555 19.014", "Ru 0.010 3.117 21.077", "Ru 1.353 -0.781 6.342", "Ru 1.353 0.781 8.375", "Ru 1.353 -0.781 10.516", "Ru 1.353 0.781 12.641", "Ru 1.353 -0.781 14.771", "Ru 1.353 0.771 16.882", "Ru 1.353 -0.781 19.023", "Ru 1.353 0.791 21.077", "Ru 2.700 1.564 6.335", "Ru 2.705 3.122 8.375", "Ru 2.704 1.562 10.514", "Ru 2.705 3.123 12.641", "Ru 2.705 1.561 14.771", "Ru 2.713 3.127 16.882", "Ru 2.716 1.555 19.014", "Ru 2.696 3.117 21.077", "Si -1.351 0.781 21.093"]}}, "clean_slab_r2SCAN": {"work_function_eV": 4.99, "largest_move_from_the_crystal's_sites_ang": 0.09}, "rigid_opening_with_guests_r2SCAN": {"columns": ["opening_ang", "energy_J_per_m2", "traction_GPa", "largest_moment_muB"], "rows": ["0 | 0.0 | -0.75 | –", "0.25 | 0.455 | 30.9 | –", "0.45 | 1.146 | 36.5 | –", "0.65 | 1.864 | 34.9 | 0.32", "0.9 | 2.675 | 29.9 | 0.44", "1.4 | 3.86 | 18.1 | 0.57", "2.2 | 4.763 | 6.4 | 0.6", "apart | 5.186 | – | 0.58"]}, "rigid_opening_clean_r2SCAN": {"columns": ["opening_ang", "energy_J_per_m2", "traction_GPa"], "rows": ["0 | 0.0 | 0.15", "0.25 | 0.514 | 33.9", "0.45 | 1.261 | 39.5", "0.5 | 1.456 | 39.6", "0.65 | 2.04 | 38.6", "0.9 | 2.95 | 34.0", "1.4 | 4.334 | 21.6", "2.2 | 5.421 | 7.57", "apart | 5.916 | –"]}, "notes_on_the_results": {"doubts": ["From either of two starts, a single point for PBEsol's value kept under half the moments of the state that it repeats, so it may be another magnetic state's.", "From either of two starts, a single point for RPBE's value kept under half the moments of the state that it repeats, so it may be another magnetic state's.", "r²SCAN gave the host's atoms at the faces moments of up to 0.58 μB, though the crystal isn't a magnet. It tends to overstate metals' magnetism."]}, "run_times": ["r²SCAN relaxation of the crystal, in VASP (2 atoms): 491 s on 16 vCPUs (AMD EPYC).", "a search of cuts and their faces on the learned potential PET-MAD (8 atoms): 147 s on 16 vCPUs (AMD EPYC).", "r²SCAN relaxation of a slab, in VASP (8 atoms): 353 s on 16 vCPUs (AMD EPYC).", "r²SCAN trial of moments, in VASP (8 atoms): 485 s on 16 vCPUs (AMD EPYC).", "r²SCAN relaxation of a slab, from a shake, in VASP (8 atoms): 817 s on 16 vCPUs (AMD EPYC).", "a search of faces in a wider cell on the learned potential PET-MAD (32 atoms): 318 s on 16 vCPUs (AMD EPYC).", "r²SCAN relaxation of a slab, in VASP, 3 runs (32 atoms): 569 to 3,054 s each on 32 vCPUs (AMD EPYC, Intel Xeon).", "r²SCAN trial of moments, in VASP (32 atoms): 3,075 s on 32 vCPUs (AMD EPYC).", "r²SCAN relaxation of a slab, from a shake, in VASP (32 atoms): 7,187 s on 32 vCPUs (AMD EPYC).", "a search of a guest's sites on the learned potential PET-MAD (32 atoms): 125 s on 16 vCPUs (AMD EPYC).", "r²SCAN single point of the closed cell, in VASP, 3 runs (32 atoms): 388 to 937 s each on 32 vCPUs (AMD EPYC, Intel Xeon).", "r²SCAN single point of a slab, in VASP, 4 runs (32 atoms): 1,122 to 4,348 s each on 32 vCPUs (AMD EPYC).", "r²SCAN single point of a partly opened cut, in VASP, 13 runs (32 atoms): 675 to 4,646 s each on 32 vCPUs (AMD EPYC, Intel Xeon).", "PBEsol relaxation of the crystal, in VASP (2 atoms): 73 s on 16 vCPUs (AMD EPYC).", "PBEsol single point of the closed cell, in VASP, 2 runs (32 atoms): 553 to 603 s each on 32 vCPUs (AMD EPYC).", "PBEsol single point of a slab, in VASP, 5 runs (32 atoms): 513 to 2,332 s each on 32 vCPUs (AMD EPYC).", "PBEsol single point of a partly opened cut, in VASP, 2 runs (32 atoms): 635 to 804 s each on 32 vCPUs (AMD EPYC, Intel Xeon).", "RPBE relaxation of the crystal, in VASP (2 atoms): 80 s on 16 vCPUs (AMD EPYC).", "RPBE single point of the closed cell, in VASP, 2 runs (32 atoms): 591 to 1,302 s each on 32 vCPUs (AMD EPYC).", "RPBE single point of a slab, in VASP, 5 runs (32 atoms): 513 to 2,873 s each on 32 vCPUs (AMD EPYC, Intel Xeon).", "RPBE single point of a partly opened cut, in VASP, 2 runs (32 atoms): 478 to 788 s each on 32 vCPUs (AMD EPYC, Intel Xeon).", "r²SCAN+rVV10 single point of the closed cell, in VASP, 2 runs (32 atoms): 766 to 1,004 s each on 32 vCPUs (AMD EPYC).", "r²SCAN+rVV10 single point of a slab, in VASP, 4 runs (32 atoms): 769 to 4,050 s each on 32 vCPUs (AMD EPYC).", "r²SCAN+rVV10 single point of a partly opened cut, in VASP, 2 runs (32 atoms): 1,291 to 1,302 s each on 32 vCPUs (AMD EPYC, Intel Xeon).", "r²SCAN relaxation of the crystal with its guest, in VASP (32 atoms): 1,230 s on 32 vCPUs (AMD EPYC)."]}